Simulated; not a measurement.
{"formula": "Gd3Au4Al2", "space_group": "C2/m", "property": "Bader charges", "method": {"name": "r²SCAN, with Bader's analysis of the density", "program": "our DFT code", "known_error": "In our tests on over 100 crystals, our DFT code's and VASP's mean charges of an element differed by 0.01 e in the median, and by about 0.3 e at most, in perchlorates, where our DFT code's match a calculation with all the electrons."}, "notes": ["Sites are numbered by element in the order of the structure's list, and are given only where an element's atoms differ by 0.05 e or more.", "A Bader charge is not an oxidation state: in a salt it's usually smaller, and in an alloy it also counts how the atoms share the space.", "Our own script averages the atoms' charges, and gives any maximum of the density on a bond between two like atoms of a non-metal or metalloid to those atoms.", "Electrons between the atoms, as in an electride, count as an atom's unless the density has a maximum there.", "The values leave out spin–orbit coupling.", "The remaining notes are on the crystal's structure and ground state.", "r²SCAN can choose the wrong magnetic order in a metal."], "values": {"mean_charges_e": {"Gd": 1.63, "Au": -1.91, "Al": 1.38}, "charges_of_unlike_sites_e": {"Gd1": 1.71, "Gd2": 1.59, "Au1": -2.23, "Au2": -1.59}, "mean_basin_volumes_Å3": {"Gd": 17.7, "Au": 30.1, "Al": 10.5}}, "structure": {"cell": {"a": 10.909, "b": 4.529, "c": 8.682, "beta": 114.89}, "sites": [["Gd", "2a", 0, 0, 0], ["Gd", "4i", 0.3587, 0, 0.3099], ["Au", "4i", 0.0853, 0, 0.4061], ["Au", "4i", 0.2837, 0, 0.9266], ["Al", "4i", 0.3411, 0, 0.6679]], "relaxed_in": "r²SCAN", "starting_structure": "a guess, made by putting other elements into another crystal's structure, and relaxing or resizing it with learned potentials"}, "ground_state": {"method": "r²SCAN", "program": "our DFT code", "energy_above_hull_meV_per_atom": 0, "magnetic_order": "antiferromagnetic"}, "run_times": {"this_property": ["Our DFT code, r²SCAN single point with Bader charges (18 atoms, 270 k-points, spin-polarised): 54 s on 16 vCPUs (AMD EPYC)."]}}